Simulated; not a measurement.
{"material": "Fm-3m ZrN(100) on P2₁3 ZrOS(110)", "family": "metals on semiconductors and insulators", "design": {"substrate": "ZrOS", "film": "ZrN", "fit": 1}, "method": "One abrupt interface between two stoichiometric slabs in vacuum, at 0 K, with the film strained to the substrate. Indices are on the axes of each space group's standard setting. Each crystal was relaxed beforehand in r²SCAN+rVV10 in VASP. The learned potential PET-MAD ranked its faces and endings, and with D3 chose the arrangement, and but for magnetic metals and some other magnets set the film's thinning and inner displacements and each slab's far face, which DFT holds as they are. r²SCAN+rVV10 in our DFT code (PAW, 480 eV, dipole correction) relaxed up to 6 Å on each side of the interface, and the same atoms of each slab alone, for up to three pairs of endings. The values are those of the pair with the highest work of separation less the cost of its two cuts, which is the potential's less what the bare slabs gain in DFT. Band edges are those of the unstrained bulk crystals in HSE06, plus any spin–orbit shift from r²SCAN in VASP, lined up by the atoms' potentials in each slab's middle, and followed to the interface along any field there.", "check_against_measurements": {"summary": "The barriers were compared with published measurements on 249 pairs, whatever face was measured and with a pair's two barriers related by its measured gap, and were 0.45 eV off for electrons and 0.53 for holes (root mean square), with the largest misses on wide gaps. Their differences between two substrates under one metal beat predicting none, though for electrons only narrowly without the gaps of over 5 eV, but those between two metals on one substrate didn't: they were 0.44 eV off against 0.38, though 70% of those measured at 0.2 eV or more had the right sign. The works were compared with those of 62 pairs, mostly from liquid drops on ceramics or glass and then raised by 28% (the median by which the solid metals' calculated surface energies exceed their liquids' measured surface tensions), and were 0.76 J/m² too high on average, most of all on nitrides, SiC and diamond, and their differences were worse than predicting none (1.04 against 0.54 J/m²). The dipole is unchecked. Where two metals' barriers were calculated to differ by 0.65 eV or more, the measured difference was typically a third of that, so a ranking of metals is the calculation's, and may not hold in real contacts. The 25 electron barriers that were calculated at 0.6 eV or less, with 1.5 eV or more for holes, were 0.5 eV too low on average. About a fifth of the library was added after this comparison: most of its magnets, ordered alloys and semimetals, every crystal of over 24 atoms, and those with Pr, Nd or a noble gas. Eleven electron barriers with those metals, seven of them Cr's, were then 0.77 eV off, or 0.43 without Cr on BN, which was 2.2 eV too low. Three more were stopped unfinished.", "properties": {"electron barrier": {"bar": "missed, with an error in a change of substrate of 0.63 eV, against a bar of 0.40 and 1.31 for predicting no change", "least_change_taken_as_resolved": "0.65 eV"}, "hole barrier": {"bar": "missed, with an error in a change of substrate of 0.80 eV, against a bar of 0.40 and 1.71 for predicting no change", "least_change_taken_as_resolved": "0.8 eV"}}, "failed": {"a barrier's change between two metals on one substrate": "an error of 0.44 eV, against a bar of 0.40 and 0.38 for predicting no change", "work of separation": "an error in a change of 1.04 J/m², against a bar of 0.45 and 0.54 for predicting no change"}}, "known_limit": "Against measurements of liquid metals on crystals with a gap, this method's works of separation did worse than predicting no change. They are those of ideal, clean faces, and can be many times the measured ones, above all on diamond, SiC and nitrides.", "warnings": ["Nothing tests how far the two crystals would react in time, or whether this interface could be grown. Other faces, endings or oxygen contents can give very different values."], "substrate": {"formula": "ZrOS", "space_group": "P2_13", "lattice_lengths_A": [5.708, 5.708, 5.708], "face": "(110)", "cells_in_the_ending": 1, "outer_planes_before_relaxing": "S, ZrOS at 0.7 Å, ZrO at 1.3 Å, ZrO at 2.0 Å", "on_the_relaxed_bare_face": "each element's outermost atom lies at a depth of 0.0 Å for S, 0.8 Å for O and 1.0 Å for Zr", "hse06_gap_eV": 3.48, "r2scan_rvv10_gap_without_spin_orbit_coupling_eV": 2.82, "spin_orbit_coupling_included": true, "bare_ionisation_energy_eV": 7.02, "bare_electron_affinity_eV": 3.53}, "film": {"formula": "ZrN", "space_group": "Fm-3m", "lattice_lengths_A": [4.58, 4.58, 4.58], "face": "(100)", "cells_in_the_ending": 1, "outer_planes_before_relaxing": "ZrN, ZrN at 2.3 Å", "on_the_relaxed_bare_face": "each element's outermost atom lies at a depth of 0.0 Å for N and 0.2 Å for Zr", "note": "The lattice lengths are the unstrained crystal's, and the bare levels the strained film's.", "bare_work_function_eV": 2.15}, "fit": "9 cells of ZrN(100) on 2 of ZrOS(110), with [011] along [1-11], in 92.2 Å² and 228 atoms; the film is strained by +1.8% and −4.1% in the plane and +0.5% along its normal", "values": {"electron_barrier_eV": 0.51, "hole_barrier_eV": 2.97, "work_of_separation_J_per_m2": 1.22, "shortest_distance_across_A": 2.23, "interface_dipole_eV": -1.89}, "standard_errors": {}, "definitions": {"electron_barrier_eV": "The substrate's conduction edge less the Fermi level.", "hole_barrier_eV": "The Fermi level less the substrate's valence edge.", "work_of_separation_J_per_m2": "The energy to part the interface into two relaxed slabs, with the film still strained.", "shortest_distance_across_A": "The shortest distance between an atom of the substrate and one of the film.", "interface_dipole_eV": "How far joining raises the film's levels against the substrate's, from where a common vacuum level puts them."}, "search": ["the learned potential PET-MAD, with D3's dispersion, relaxed 32 placings, and has a work of separation of 1.40 J/m² for this one", "ZrOS ends, before relaxing and in one cell of its face, in S, ZrOS at 0.7 Å, ZrO at 1.3 Å, ZrO at 2.0 Å", "ZrN ends, before relaxing and in one cell of its face, in ZrN, ZrN at 2.3 Å"], "other_endings": [], "bonding": "shortest distance across 2.23 Å (Zr–O, the film's atom first); contacts within 1.17 times their covalent radii and 0.7 Å of both atoms' shortest: Zr–O 2.2 per nm² at 2.23–2.44 Å, N–Zr 1.1 per nm² at 2.33 Å, Zr–S 5.4 per nm² at 2.47–2.79 Å, Zr–Zr 2.2 per nm² at 3.46–4.04 Å", "structure": {"cell_A": [[5.708, 8.072, 0.0], [-5.708, 8.072, 0.0], [0.0, 0.0, 48.0]], "symbols": "S Zr O S Zr O O Zr Zr O S S S Zr O S Zr O O Zr Zr O S S S Zr O S Zr O O Zr Zr O S S S Zr O S Zr O O Zr Zr O S S S Zr O S Zr O O Zr Zr O S S S Zr O S Zr O O Zr Zr O S S S Zr O S Zr O O Zr Zr O S S S Zr O S Zr O O Zr Zr O S S S Zr O S Zr O O Zr Zr O S S S Zr O S Zr O O Zr Zr O S S Zr N Zr N Zr N Zr N Zr N Zr N Zr N Zr N Zr N Zr N Zr N Zr N Zr N Zr N Zr N Zr N Zr N Zr N Zr N Zr N Zr N Zr N Zr N Zr N Zr N Zr N Zr N Zr N Zr N Zr N Zr N Zr N Zr N Zr N Zr N Zr N Zr N Zr N Zr N Zr N Zr N Zr N Zr N Zr N Zr N Zr N Zr N Zr N Zr N Zr N Zr N Zr N Zr N Zr N", "substrate_atoms": 120, "positions_from_the_learned_potential_A": [[-0.58, 14.38, 7.44], [-0.98, 8.59, 8.46], [2.35, 5.16, 8.21], [0.27, 2.59, 7.93], [-1.86, 12.12, 8.77], [-2.5, 10.06, 8.75], [0.64, 8.05, 9.48], [1.07, 5.97, 9.48], [-3.89, 9.58, 10.19], [-0.54, 12.88, 10.15], [3.31, 7.42, 10.24], [2.39, 4.02, 10.88], [-0.5, 10.1, 11.49], [-1.0, 12.71, 12.2], [-3.4, 9.34, 12.2], [0.48, 6.72, 12.2], [-1.83, 8.07, 12.77], [3.39, 6.05, 12.96], [0.54, 4.04, 13.45], [1.02, 2.02, 13.65], [1.83, 5.48, 14.22], [-0.54, 8.84, 14.22], [-2.38, 11.44, 14.22], [-3.33, 8.07, 14.89], [-0.47, 14.13, 15.57], [-1.02, 8.64, 16.24], [2.31, 5.29, 16.24], [0.47, 2.69, 16.24], [-1.83, 12.11, 16.81], [-2.31, 10.09, 17.0], [-5.17, 8.07, 17.49], [1.02, 6.05, 17.68], [-3.88, 9.52, 18.25], [-0.54, 12.87, 18.25], [3.33, 7.4, 18.25], [2.38, 4.04, 18.92], [-0.47, 10.09, 19.6], [-1.02, 12.68, 20.27], [-3.39, 9.33, 20.27], [0.47, 6.72, 20.27], [-1.83, 8.07, 20.84], [3.39, 6.05, 21.04], [0.54, 4.04, 21.53], [1.03, 2.03, 21.67], [1.82, 5.48, 22.21], [-0.56, 8.84, 22.31], [-2.37, 11.42, 22.35], [-3.38, 8.09, 23.05], [-0.53, 14.12, 23.59], [-1.11, 8.67, 24.27], [2.3, 5.29, 24.22], [0.47, 2.68, 24.29], [-1.83, 12.18, 24.92], [-2.19, 10.09, 25.35], [-5.4, 8.11, 25.77], [0.96, 6.11, 25.59], [-3.98, 9.58, 26.3], [-0.55, 12.97, 26.48], [3.14, 7.32, 26.31], [2.03, 4.04, 26.64], [-0.58, 6.31, 7.44], [4.73, 8.59, 8.46], [-3.36, 5.16, 8.21], [0.27, 10.66, 7.93], [-1.86, 4.04, 8.77], [3.21, 10.06, 8.75], [-5.07, 8.05, 9.48], [1.07, 14.04, 9.48], [1.82, 9.58, 10.19], [-0.54, 4.8, 10.15], [-2.39, 7.42, 10.24], [2.39, 12.09, 10.88], [-0.5, 2.03, 11.49], [-1.0, 4.63, 12.2], [2.31, 9.34, 12.2], [0.48, 14.79, 12.2], [3.88, 8.07, 12.77], [-2.31, 6.05, 12.96], [0.54, 12.11, 13.45], [1.02, 10.09, 13.65], [-3.88, 5.48, 14.22], [-0.54, 0.76, 14.22], [3.33, 11.44, 14.22], [2.38, 8.07, 14.89], [-0.47, 6.05, 15.57], [4.69, 8.64, 16.24], [-3.39, 5.29, 16.24], [0.47, 10.76, 16.24], [-1.83, 4.04, 16.81], [3.39, 10.09, 17.0], [0.54, 8.07, 17.49], [1.02, 14.13, 17.68], [1.83, 9.52, 18.25], [-0.54, 4.8, 18.25], [-2.38, 7.4, 18.25], [2.38, 12.11, 18.92], [-0.47, 2.02, 19.6], [-1.02, 4.61, 20.27], [2.31, 9.33, 20.27], [0.47, 14.8, 20.27], [3.88, 8.07, 20.84], [-2.31, 6.05, 21.04], [0.54, 12.11, 21.53], [1.01, 10.09, 21.67], [1.83, 13.55, 22.22], [5.17, 8.82, 22.28], [-2.37, 3.36, 22.31], [2.32, 8.11, 23.07], [-0.53, 6.1, 23.58], [4.7, 8.61, 24.24], [-3.42, 5.27, 24.26], [0.41, 10.76, 24.25], [-1.79, 4.12, 24.84], [3.55, 10.1, 25.08], [0.26, 8.13, 25.82], [0.91, 14.13, 25.61], [1.84, 9.51, 25.94], [-0.71, 5.17, 26.41], [-2.75, 7.31, 26.51], [2.16, 11.92, 26.7], [1.01, 6.19, 40.36], [0.69, 8.43, 40.56], [3.23, 6.63, 38.16], [1.01, 6.18, 38.19], [1.01, 6.19, 35.88], [1.32, 3.94, 35.88], [3.23, 6.63, 33.57], [1.01, 6.19, 33.57], [0.98, 6.17, 31.26], [3.22, 6.63, 31.23], [3.23, 6.67, 28.96], [0.93, 6.17, 28.92], [-1.53, 7.98, 40.36], [-1.85, 10.22, 40.56], [0.69, 8.43, 38.16], [-1.53, 7.98, 38.19], [-1.53, 7.98, 35.88], [-1.21, 5.74, 35.88], [0.69, 8.43, 33.57], [-1.53, 7.98, 33.57], [-1.54, 7.94, 31.29], [0.68, 8.42, 31.27], [0.65, 8.41, 29.11], [-1.49, 7.94, 29.07], [-4.07, 9.77, 40.36], [1.32, 3.94, 40.56], [-1.85, 10.22, 38.16], [-4.07, 9.77, 38.19], [-4.07, 9.77, 35.88], [-3.75, 7.53, 35.88], [-1.85, 10.22, 33.57], [-4.07, 9.77, 33.57], [-4.08, 9.77, 31.24], [-1.85, 10.22, 31.25], [-1.82, 10.23, 29.1], [-4.07, 9.73, 28.61], [-0.9, 3.5, 40.36], [-1.21, 5.74, 40.56], [1.33, 3.94, 38.16], [-0.9, 3.49, 38.19], [-0.9, 3.5, 35.88], [-0.58, 1.25, 35.88], [1.32, 3.94, 33.57], [-0.9, 3.5, 33.57], [-0.89, 3.52, 31.27], [1.33, 3.95, 31.27], [1.3, 3.95, 29.04], [-0.9, 3.54, 28.97], [-3.43, 5.29, 40.36], [-3.75, 7.53, 40.56], [-1.21, 5.74, 38.16], [-3.43, 5.29, 38.19], [-3.43, 5.29, 35.88], [2.59, 11.12, 35.88], [-1.21, 5.74, 33.57], [-3.43, 5.29, 33.57], [-3.42, 5.3, 31.29], [-1.21, 5.73, 31.27], [-1.24, 5.7, 28.42], [-3.38, 5.34, 29.12], [-0.26, 15.16, 40.36], [-0.58, 1.25, 40.56], [-3.75, 7.53, 38.16], [-0.26, 15.15, 38.19], [-0.26, 15.16, 35.88], [0.06, 12.91, 35.88], [-3.75, 7.53, 33.57], [-0.26, 15.16, 33.57], [-0.27, 15.14, 31.25], [-3.75, 7.52, 31.26], [-3.72, 7.5, 29.0], [-0.26, 15.12, 28.92], [2.91, 8.88, 40.36], [2.59, 11.12, 40.56], [-0.58, 1.25, 38.16], [2.91, 8.88, 38.19], [2.91, 8.88, 35.88], [3.23, 6.63, 35.88], [-0.58, 1.25, 33.57], [2.91, 8.88, 33.57], [2.91, 8.88, 31.28], [-0.58, 1.25, 31.24], [-0.62, 1.22, 29.06], [2.89, 8.91, 28.96], [0.37, 10.67, 40.36], [0.05, 12.91, 40.56], [2.59, 11.12, 38.16], [0.37, 10.67, 38.19], [0.37, 10.67, 35.88], [0.69, 8.43, 35.88], [2.59, 11.12, 33.57], [0.37, 10.67, 33.57], [0.37, 10.69, 31.28], [2.59, 11.13, 31.29], [2.6, 11.13, 29.07], [0.32, 10.65, 28.94], [-2.16, 12.47, 40.36], [3.23, 6.63, 40.56], [0.06, 12.91, 38.16], [-2.16, 12.46, 38.19], [-2.16, 12.46, 35.88], [-1.85, 10.22, 35.88], [0.06, 12.91, 33.57], [-2.16, 12.46, 33.57], [-2.15, 12.49, 31.29], [0.07, 12.92, 31.18], [0.0, 12.87, 28.73], [-2.1, 12.49, 29.08]], "relaxed_positions_A": [[-0.58, 14.38, 7.44], [-0.98, 8.59, 8.46], [2.35, 5.16, 8.21], [0.27, 2.59, 7.93], [-1.86, 12.12, 8.77], [-2.5, 10.06, 8.75], [0.64, 8.05, 9.48], [1.07, 5.97, 9.48], [-3.89, 9.58, 10.19], [-0.54, 12.88, 10.15], [3.31, 7.42, 10.24], [2.39, 4.02, 10.88], [-0.5, 10.1, 11.49], [-1.0, 12.71, 12.2], [-3.4, 9.34, 12.2], [0.48, 6.72, 12.2], [-1.83, 8.07, 12.77], [3.39, 6.05, 12.96], [0.54, 4.04, 13.45], [1.02, 2.02, 13.65], [1.83, 5.48, 14.22], [-0.54, 8.84, 14.22], [-2.38, 11.44, 14.22], [-3.33, 8.07, 14.89], [-0.47, 14.13, 15.57], [-1.02, 8.64, 16.24], [2.31, 5.29, 16.24], [0.47, 2.69, 16.24], [-1.83, 12.11, 16.81], [-2.31, 10.09, 17.0], [-5.17, 8.07, 17.49], [1.02, 6.05, 17.68], [-3.88, 9.52, 18.25], [-0.54, 12.87, 18.25], [3.33, 7.4, 18.25], [2.38, 4.04, 18.92], [-0.47, 10.09, 19.6], [-1.02, 12.68, 20.27], [-3.39, 9.33, 20.27], [0.47, 6.72, 20.27], [-1.83, 8.07, 20.84], [3.39, 6.05, 21.04], [0.54, 4.04, 21.53], [1.03, 2.03, 21.71], [1.84, 5.47, 22.28], [-0.56, 8.82, 22.29], [-2.37, 11.42, 22.31], [-3.36, 8.08, 23.01], [-0.49, 14.14, 23.63], [-1.12, 8.67, 24.31], [2.31, 5.3, 24.24], [0.51, 2.67, 24.32], [-1.77, 12.2, 24.98], [-2.14, 10.12, 25.32], [-5.35, 8.13, 25.81], [0.95, 6.07, 25.64], [-3.9, 9.56, 26.4], [-0.53, 12.94, 26.47], [3.14, 7.34, 26.4], [2.12, 4.05, 26.69], [-0.58, 6.31, 7.44], [4.73, 8.59, 8.46], [-3.36, 5.16, 8.21], [0.27, 10.66, 7.93], [-1.86, 4.04, 8.77], [3.21, 10.06, 8.75], [-5.07, 8.05, 9.48], [1.07, 14.04, 9.48], [1.82, 9.58, 10.19], [-0.54, 4.8, 10.15], [-2.39, 7.42, 10.24], [2.39, 12.09, 10.88], [-0.5, 2.03, 11.49], [-1.0, 4.63, 12.2], [2.31, 9.34, 12.2], [0.48, 14.79, 12.2], [3.88, 8.07, 12.77], [-2.31, 6.05, 12.96], [0.54, 12.11, 13.45], [1.02, 10.09, 13.65], [-3.88, 5.48, 14.22], [-0.54, 0.76, 14.22], [3.33, 11.44, 14.22], [2.38, 8.07, 14.89], [-0.47, 6.05, 15.57], [4.69, 8.64, 16.24], [-3.39, 5.29, 16.24], [0.47, 10.76, 16.24], [-1.83, 4.04, 16.81], [3.39, 10.09, 17.0], [0.54, 8.07, 17.49], [1.02, 14.13, 17.68], [1.83, 9.52, 18.25], [-0.54, 4.8, 18.25], [-2.38, 7.4, 18.25], [2.38, 12.11, 18.92], [-0.47, 2.02, 19.6], [-1.02, 4.61, 20.27], [2.31, 9.33, 20.27], [0.47, 14.8, 20.27], [3.88, 8.07, 20.84], [-2.31, 6.05, 21.04], [0.54, 12.11, 21.53], [1.01, 10.09, 21.7], [1.85, 13.53, 22.29], [5.18, 8.83, 22.27], [-2.37, 3.36, 22.29], [2.36, 8.1, 23.02], [-0.5, 6.07, 23.59], [4.74, 8.63, 24.3], [-3.37, 5.27, 24.28], [0.41, 10.78, 24.22], [-1.75, 4.12, 24.95], [3.56, 10.11, 25.06], [0.29, 8.09, 25.72], [1.03, 14.17, 25.7], [1.83, 9.49, 25.91], [-0.66, 5.09, 26.45], [-2.59, 7.37, 26.42], [2.14, 11.88, 26.75], [1.24, 6.03, 40.4], [0.93, 8.27, 40.6], [3.46, 6.48, 38.2], [1.24, 6.03, 38.24], [1.24, 6.03, 35.92], [1.56, 3.79, 35.92], [3.46, 6.48, 33.62], [1.24, 6.03, 33.62], [1.23, 6.02, 31.33], [3.46, 6.47, 31.26], [3.48, 6.47, 29.02], [1.22, 6.04, 29.02], [-1.29, 7.83, 40.4], [-1.61, 10.07, 40.6], [0.93, 8.27, 38.2], [-1.29, 7.82, 38.24], [-1.29, 7.83, 35.92], [-0.98, 5.58, 35.92], [0.93, 8.27, 33.62], [-1.29, 7.83, 33.62], [-1.3, 7.79, 31.32], [0.92, 8.28, 31.23], [0.95, 8.27, 29.03], [-1.24, 7.82, 29.1], [-3.83, 9.62, 40.4], [1.56, 3.79, 40.6], [-1.61, 10.07, 38.2], [-3.83, 9.62, 38.24], [-3.83, 9.62, 35.92], [-3.51, 7.38, 35.92], [-1.61, 10.07, 33.62], [-3.83, 9.62, 33.62], [-3.84, 9.6, 31.22], [-1.6, 10.06, 31.27], [-1.59, 10.08, 29.11], [-3.84, 9.57, 28.73], [-0.66, 3.34, 40.4], [-0.98, 5.58, 40.6], [1.56, 3.79, 38.2], [-0.66, 3.34, 38.24], [-0.66, 3.34, 35.92], [-0.34, 1.1, 35.92], [1.56, 3.79, 33.62], [-0.66, 3.34, 33.62], [-0.67, 3.35, 31.33], [1.57, 3.79, 31.31], [1.55, 3.75, 29.08], [-0.7, 3.33, 29.04], [-3.2, 5.14, 40.4], [-3.51, 7.38, 40.6], [-0.97, 5.58, 38.2], [-3.2, 5.13, 38.24], [-3.2, 5.13, 35.92], [2.83, 10.96, 35.92], [-0.98, 5.58, 33.62], [-3.2, 5.13, 33.62], [-3.21, 5.15, 31.32], [-0.97, 5.57, 31.2], [-0.96, 5.53, 28.83], [-3.17, 5.16, 29.16], [-0.02, 15.0, 40.4], [-0.34, 1.1, 40.6], [-3.51, 7.38, 38.2], [-0.03, 15.0, 38.24], [-0.02, 15.0, 35.92], [0.29, 12.76, 35.92], [-3.51, 7.38, 33.62], [-0.02, 15.0, 33.62], [-0.01, 14.96, 31.33], [-3.52, 7.37, 31.24], [-3.51, 7.33, 28.92], [-0.05, 14.96, 29.03], [3.15, 8.72, 40.4], [2.83, 10.96, 40.6], [-0.34, 1.1, 38.2], [3.15, 8.72, 38.24], [3.15, 8.72, 35.92], [3.46, 6.48, 35.92], [-0.34, 1.1, 33.62], [3.15, 8.72, 33.62], [3.14, 8.71, 31.35], [-0.35, 1.09, 31.25], [-0.39, 1.07, 29.07], [3.17, 8.7, 29.17], [0.61, 10.52, 40.4], [0.29, 12.76, 40.6], [2.83, 10.96, 38.2], [0.61, 10.52, 38.24], [0.61, 10.52, 35.92], [0.93, 8.27, 35.92], [2.83, 10.96, 33.62], [0.61, 10.52, 33.62], [0.61, 10.54, 31.33], [2.83, 10.96, 31.28], [2.79, 10.95, 29.02], [0.55, 10.56, 29.09], [-1.93, 12.31, 40.4], [3.46, 6.48, 40.6], [0.29, 12.76, 38.2], [-1.93, 12.31, 38.24], [-1.93, 12.31, 35.92], [-1.61, 10.07, 35.92], [0.29, 12.76, 33.62], [-1.93, 12.31, 33.62], [-1.89, 12.33, 31.34], [0.3, 12.76, 31.28], [0.29, 12.77, 28.54], [-1.85, 12.33, 29.13]], "largest_force_eV_per_A": 0.075}, "run_times": ["structure search with the learned potential PET-MAD and D3 (228 atoms): 426 s on 16 vCPUs (AMD EPYC).", "r²SCAN+rVV10 potentials and edges of a bulk crystal in our DFT code (12 atoms): 5 s on 16 vCPUs (AMD EPYC).", "HSE06 band edges of a bulk crystal in our DFT code (12 atoms): 12 s on 16 vCPUs (AMD EPYC).", "r²SCAN+rVV10 relaxation of a slab in our DFT code, 3 runs (108 to 228 atoms): 90 to 1,325 s each on 16 vCPUs (AMD EPYC, Intel Xeon).", "r²SCAN+rVV10 single point of a slab in our DFT code (228 atoms): 384 s on 60 vCPUs (Intel Xeon).", "r²SCAN+rVV10 single point of a slab in our DFT code, 2 runs (108 to 120 atoms): 152 to 303 s each on 16 vCPUs (Intel Xeon)."]}